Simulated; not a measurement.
{"formula": "Rb4At3Br", "space_group": "Cmmm", "property": "Bader charges", "method": {"name": "r²SCAN+rVV10, with Bader's analysis of the density", "program": "our DFT code", "known_error": "In our tests on over 100 crystals, our DFT code's and VASP's mean charges of an element differed by 0.01 e in the median, and by about 0.3 e at most, in perchlorates, where our DFT code's match a calculation with all the electrons."}, "notes": ["A Bader charge is not an oxidation state: in a salt it's usually smaller, and in an alloy it also counts how the atoms share the space.", "Our own script averages the atoms' charges, and gives any maximum of the density on a bond between two like atoms of a non-metal or metalloid to those atoms.", "The values leave out spin–orbit coupling.", "The remaining notes are on the crystal's structure and ground state.", "Nearly all the compounds of At from which the hull is built are copies of like elements' compounds, so a missing competing phase is likelier than usual.", "Spin–orbit coupling, left out unless a result names it, is strong in At. In our r²SCAN tests it raised four astatides' formation energies by 0.2 eV per At atom, lowered KAtF₄'s by as much, and narrowed the astatides' gaps by up to 0.9 eV.", "The gap in r²SCAN+rVV10 is typically 20 to 30% too narrow, by our tests.", "With spin–orbit coupling a gap in r²SCAN+rVV10 is usually too narrow, so it needn't be nearer the real one than the gap without."], "values": {"mean_charges_e": {"Rb": 0.82, "At": -0.8, "Br": -0.86}, "mean_basin_volumes_Å3": {"Rb": 31.1, "At": 69.5, "Br": 53.1}}, "structure": {"cell": {"a": 10.374, "b": 14.642, "c": 5.168}, "sites": [["Rb", "4g", 0.234, 0, 0], ["Rb", "4j", 0, 0.2412, 0.5], ["At", "2c", 0.5, 0, 0.5], ["At", "4e", 0.25, 0.25, 0], ["Br", "2d", 0, 0, 0.5]], "relaxed_in": "r²SCAN+rVV10", "starting_structure": "a guess, made by putting other elements into another crystal's structure, with its cell estimated from like compounds, by learned potentials and a fit to DFT's volumes"}, "ground_state": {"method": "r²SCAN+rVV10", "program": "our DFT code", "energy_above_hull_meV_per_atom": 14, "magnetic_order": "none"}, "run_times": {"this_property": ["Our DFT code, r²SCAN+rVV10 single point with Bader charges (8 atoms, 120 k-points): 22 s on 4 vCPUs (AMD EPYC)."]}}